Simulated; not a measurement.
{"material": "Pm-3m NbO(100) on P6₃/mmc BN(0001)", "family": "metals on semiconductors and insulators", "design": {"substrate": "BN", "film": "NbO", "fit": 1}, "method": "One abrupt interface between two stoichiometric slabs in vacuum, at 0 K, with the film strained to the substrate. Indices are on the axes of each space group's standard setting. Each crystal was relaxed beforehand in r²SCAN+rVV10 in VASP. The learned potential PET-MAD ranked its faces and endings, and with D3 chose the arrangement, and but for magnetic metals and some other magnets set the film's thinning and inner displacements and each slab's far face, which DFT holds as they are. r²SCAN+rVV10 in our DFT code (PAW, 480 eV, dipole correction) relaxed up to 6 Å on each side of the interface, and the same atoms of each slab alone, for up to three pairs of endings. The values are those of the pair with the highest work of separation less the cost of its two cuts, which is the potential's less what the bare slabs gain in DFT. Band edges are those of the unstrained bulk crystals in HSE06, plus any spin–orbit shift from r²SCAN in VASP, lined up by the atoms' potentials in each slab's middle, and followed to the interface along any field there.", "check_against_measurements": {"summary": "The barriers were compared with published measurements on 249 pairs, whatever face was measured and with a pair's two barriers related by its measured gap, and were 0.45 eV off for electrons and 0.53 for holes (root mean square), with the largest misses on wide gaps. Their differences between two substrates under one metal beat predicting none, though for electrons only narrowly without the gaps of over 5 eV, but those between two metals on one substrate didn't: they were 0.44 eV off against 0.38, though 70% of those measured at 0.2 eV or more had the right sign. The works were compared with those of 62 pairs, mostly from liquid drops on ceramics or glass and then raised by 28% (the median by which the solid metals' calculated surface energies exceed their liquids' measured surface tensions), and were 0.76 J/m² too high on average, most of all on nitrides, SiC and diamond, and their differences were worse than predicting none (1.04 against 0.54 J/m²). The dipole is unchecked. Where two metals' barriers were calculated to differ by 0.65 eV or more, the measured difference was typically a third of that, so a ranking of metals is the calculation's, and may not hold in real contacts. The 25 electron barriers that were calculated at 0.6 eV or less, with 1.5 eV or more for holes, were 0.5 eV too low on average. About a fifth of the library was added after this comparison: most of its magnets, ordered alloys and semimetals, every crystal of over 24 atoms, and those with Pr, Nd or a noble gas. Eleven electron barriers with those metals, seven of them Cr's, were then 0.77 eV off, or 0.43 without Cr on BN, which was 2.2 eV too low. Three more were stopped unfinished.", "properties": {"electron barrier": {"bar": "missed, with an error in a change of substrate of 0.63 eV, against a bar of 0.40 and 1.31 for predicting no change", "least_change_taken_as_resolved": "0.65 eV"}, "hole barrier": {"bar": "missed, with an error in a change of substrate of 0.80 eV, against a bar of 0.40 and 1.71 for predicting no change", "least_change_taken_as_resolved": "0.8 eV"}}, "failed": {"a barrier's change between two metals on one substrate": "an error of 0.44 eV, against a bar of 0.40 and 0.38 for predicting no change", "work of separation": "an error in a change of 1.04 J/m², against a bar of 0.45 and 0.54 for predicting no change"}}, "warnings": ["Nothing tests how far the two crystals would react in time, or whether this interface could be grown. Other faces, endings or oxygen contents can give very different values."], "caution": "Some of these results are doubtful; see the notes after them.", "substrate": {"formula": "BN", "space_group": "P6_3/mmc", "lattice_lengths_A": [2.502, 2.502, 6.471], "face": "(0001)", "cells_in_the_ending": 1, "outer_planes_before_relaxing": "BN, BN at 3.2 Å", "on_the_relaxed_bare_face": "each element's outermost atom lies at a depth of 0.0 Å for B and 0.0 Å for N", "hse06_gap_eV": 5.52, "r2scan_rvv10_gap_without_spin_orbit_coupling_eV": 4.72, "spin_orbit_coupling_included": false, "bare_ionisation_energy_eV": 6.58, "bare_electron_affinity_eV": 1.07}, "film": {"formula": "NbO", "space_group": "Pm-3m", "lattice_lengths_A": [4.208, 4.208, 4.208], "face": "(100)", "cells_in_the_ending": 1, "outer_planes_before_relaxing": "Nb₂O, NbO₂ at 2.1 Å", "on_the_relaxed_bare_face": "each element's outermost atom lies at a depth of 0.0 Å for O and 0.3 Å for Nb", "note": "The lattice lengths are the unstrained crystal's, and the bare levels the strained film's.", "bare_work_function_eV": 3.36}, "fit": "3 cells of NbO(100) on 10 of BN(0001), with [010] along [1-100], in 54.2 Å² and 174 atoms; the film is strained by +3.0% and −0.9% in the plane and −0.3% along its normal", "values": {"electron_barrier_eV": 2.1, "hole_barrier_eV": 3.41, "work_of_separation_J_per_m2": 0.87, "shortest_distance_across_A": 2.34, "interface_dipole_eV": 0.19}, "standard_errors": {}, "definitions": {"electron_barrier_eV": "The substrate's conduction edge less the Fermi level.", "hole_barrier_eV": "The Fermi level less the substrate's valence edge.", "work_of_separation_J_per_m2": "The energy to part the interface into two relaxed slabs, with the film still strained.", "shortest_distance_across_A": "The shortest distance between an atom of the substrate and one of the film.", "interface_dipole_eV": "How far joining raises the film's levels against the substrate's, from where a common vacuum level puts them."}, "search": ["the learned potential PET-MAD, with D3's dispersion, relaxed 32 placings of 2 pairs of endings, and has a work of separation of 0.53 J/m² for this one", "BN ends, before relaxing and in one cell of its face, in BN, BN at 3.2 Å", "NbO ends, before relaxing and in one cell of its face, in Nb₂O, NbO₂ at 2.1 Å"], "other_endings": ["in the same DFT with NbO ending in NbO₂, Nb₂O at 2.1 Å, which ranks 0.33 J/m² behind: electron barrier 1.71 eV, hole barrier 3.81 eV, dipole +0.34 eV and work of separation 0.59 J/m², with a bare work function of 3.11 eV for NbO and Nb–N nearest across (its joined cell's furthest atom, of N, moved 0.26 Å)"], "bonding": "shortest distance across 2.34 Å (Nb–N, the film's atom first); contacts within 1.17 times their covalent radii and 0.7 Å of both atoms' shortest: Nb–N 11.1 per nm² at 2.34–2.61 Å, Nb–B 20.3 per nm² at 2.54–2.83 Å", "structure": {"cell_A": [[0.0, 4.334, 0.0], [-12.511, 0.0, 0.0], [0.0, 0.0, 43.2]], "symbols": "B N B N B N B N B N B N B N B N B N B N B N B N B N B N B N B N B N B N B N B N B N B N B N B N B N B N B N B N B N B N B N B N B N B N B N B N B N B N B N B N B N B N B N B N B N B N B N B N B N B N B N B N B N B N B N B N B N B N B N B N Nb O O Nb Nb O Nb O O Nb Nb O Nb O O Nb Nb O Nb O O Nb Nb O Nb O O Nb Nb O Nb O O Nb Nb O Nb O O Nb Nb O Nb O O Nb Nb O Nb O O Nb Nb O", "substrate_atoms": 120, "positions_from_the_learned_potential_A": [[-9.99, 1.44, 6.82], [-8.74, 0.72, 6.82], [-8.77, 0.71, 10.14], [-10.02, 1.44, 10.14], [-10.01, 1.44, 13.51], [-8.76, 0.72, 13.51], [-8.76, 0.72, 16.75], [-10.01, 1.44, 16.75], [-10.0, 1.44, 20.09], [-8.75, 0.72, 20.07], [-8.73, 0.7, 23.41], [-9.99, 1.42, 23.54], [-11.24, 3.61, 6.82], [-9.99, 2.89, 6.82], [-10.02, 2.88, 10.14], [-11.27, 3.6, 10.14], [-11.26, 3.61, 13.51], [-10.01, 2.89, 13.51], [-10.01, 2.89, 16.75], [-11.26, 3.61, 16.75], [-11.25, 3.61, 20.1], [-10.0, 2.89, 20.09], [-10.01, 2.86, 23.47], [-11.27, 3.57, 23.59], [-7.49, 1.44, 6.82], [-6.24, 0.72, 6.82], [-6.27, 0.71, 10.14], [-7.52, 1.44, 10.14], [-7.51, 1.44, 13.51], [-6.26, 0.72, 13.51], [-6.26, 0.72, 16.75], [-7.51, 1.44, 16.75], [-7.5, 1.44, 20.07], [-6.25, 0.72, 20.08], [-6.29, 0.7, 23.42], [-7.51, 1.41, 23.08], [-8.74, 3.61, 6.82], [-7.49, 2.89, 6.82], [-7.52, 2.88, 10.14], [-8.77, 3.6, 10.14], [-8.76, 3.61, 13.51], [-7.51, 2.89, 13.51], [-7.51, 2.89, 16.75], [-8.76, 3.61, 16.75], [-8.75, 3.61, 20.08], [-7.5, 2.89, 20.07], [-7.51, 2.83, 23.23], [-8.75, 3.58, 23.33], [-4.99, 1.44, 6.82], [-3.74, 0.72, 6.82], [-3.76, 0.71, 10.14], [-5.01, 1.44, 10.14], [-5.0, 1.44, 13.51], [-3.75, 0.72, 13.51], [-3.75, 0.72, 16.75], [-5.0, 1.44, 16.75], [-5.0, 1.44, 20.09], [-3.75, 0.72, 20.11], [-3.75, 0.7, 23.79], [-5.03, 1.42, 23.54], [-6.24, 3.61, 6.82], [-4.99, 2.89, 6.82], [-5.01, 2.88, 10.14], [-6.27, 3.6, 10.14], [-6.26, 3.61, 13.51], [-5.0, 2.89, 13.51], [-5.0, 2.89, 16.75], [-6.26, 3.61, 16.75], [-6.25, 3.61, 20.08], [-5.0, 2.89, 20.1], [-5.02, 2.86, 23.47], [-6.27, 3.58, 23.34], [-2.49, 1.44, 6.82], [-1.23, 0.72, 6.82], [-1.26, 0.71, 10.14], [-2.51, 1.44, 10.14], [-2.5, 1.44, 13.51], [-1.25, 0.72, 13.51], [-1.25, 0.72, 16.75], [-2.5, 1.44, 16.75], [-2.49, 1.44, 20.1], [-1.24, 0.72, 20.1], [-1.26, 0.66, 23.29], [-2.48, 1.4, 23.48], [-3.74, 3.61, 6.82], [-2.49, 2.89, 6.82], [-2.51, 2.88, 10.14], [-3.76, 3.6, 10.14], [-3.75, 3.61, 13.51], [-2.5, 2.89, 13.51], [-2.5, 2.89, 16.75], [-3.75, 3.61, 16.75], [-3.74, 3.61, 20.1], [-2.49, 2.89, 20.1], [-2.48, 2.85, 23.48], [-3.75, 3.57, 23.59], [-12.49, 1.44, 6.82], [-11.24, 0.72, 6.82], [-11.27, 0.71, 10.14], [-0.01, 1.44, 10.14], [0.0, 1.44, 13.51], [-11.26, 0.72, 13.51], [-11.26, 0.72, 16.75], [0.0, 1.44, 16.75], [-12.5, 1.44, 20.1], [-11.25, 0.72, 20.1], [-11.27, 0.7, 23.79], [-0.03, 1.4, 23.48], [-1.23, 3.61, 6.82], [-12.49, 2.89, 6.82], [-0.01, 2.88, 10.14], [-1.26, 3.6, 10.14], [-1.25, 3.61, 13.51], [0.0, 2.89, 13.51], [0.0, 2.89, 16.75], [-1.25, 3.61, 16.75], [-1.24, 3.61, 20.11], [-12.5, 2.89, 20.1], [-0.03, 2.85, 23.47], [-1.26, 3.56, 23.15], [-7.5, 1.49, 36.24], [-9.59, 1.47, 36.38], [-7.51, 3.63, 36.36], [-7.5, 3.59, 34.36], [-9.59, 1.48, 34.35], [-9.59, 3.64, 34.2], [-7.5, 1.5, 32.1], [-9.59, 1.46, 32.17], [-7.51, 3.66, 32.17], [-7.51, 3.63, 30.06], [-9.56, 1.5, 30.07], [-9.59, 3.66, 30.04], [-7.51, 1.46, 27.83], [-9.59, 1.49, 27.99], [-7.51, 3.63, 27.93], [-7.51, 3.73, 25.79], [-9.78, 1.42, 25.88], [-9.57, 3.58, 25.99], [-3.33, 1.49, 36.24], [-5.42, 1.47, 36.38], [-3.34, 3.63, 36.36], [-3.33, 3.59, 34.36], [-5.42, 1.48, 34.35], [-5.42, 3.64, 34.2], [-3.33, 1.5, 32.1], [-5.42, 1.46, 32.17], [-3.34, 3.66, 32.17], [-3.34, 3.61, 30.1], [-5.44, 1.5, 30.07], [-5.43, 3.66, 30.04], [-3.31, 1.5, 27.87], [-5.42, 1.48, 27.99], [-3.32, 3.67, 28.02], [-3.33, 3.69, 25.94], [-5.25, 1.41, 25.89], [-5.45, 3.57, 25.99], [-11.67, 1.49, 36.24], [-1.25, 1.47, 36.38], [-11.68, 3.63, 36.36], [-11.67, 3.59, 34.36], [-1.25, 1.48, 34.35], [-1.25, 3.64, 34.2], [-11.68, 1.5, 32.1], [-1.25, 1.46, 32.17], [-11.68, 3.66, 32.17], [-11.68, 3.62, 30.1], [-1.25, 1.5, 30.06], [-1.25, 3.67, 30.04], [-11.7, 1.5, 27.87], [-1.25, 1.53, 27.86], [-11.71, 3.67, 28.02], [-11.68, 3.7, 25.94], [-1.25, 1.6, 25.67], [-1.25, 3.81, 25.94]], "relaxed_positions_A": [[-9.99, 1.44, 6.82], [-8.74, 0.72, 6.82], [-8.77, 0.71, 10.14], [-10.02, 1.44, 10.14], [-10.01, 1.44, 13.51], [-8.76, 0.72, 13.51], [-8.76, 0.72, 16.75], [-10.01, 1.44, 16.75], [-10.0, 1.45, 20.04], [-8.75, 0.73, 20.01], [-8.72, 0.69, 23.27], [-9.97, 1.41, 23.45], [-11.24, 3.61, 6.82], [-9.99, 2.89, 6.82], [-10.02, 2.88, 10.14], [-11.27, 3.6, 10.14], [-11.26, 3.61, 13.51], [-10.01, 2.89, 13.51], [-10.01, 2.89, 16.75], [-11.26, 3.61, 16.75], [-11.26, 3.62, 20.05], [-10.01, 2.9, 20.04], [-9.99, 2.85, 23.38], [-11.26, 3.56, 23.49], [-7.49, 1.44, 6.82], [-6.24, 0.72, 6.82], [-6.27, 0.71, 10.14], [-7.52, 1.44, 10.14], [-7.51, 1.44, 13.51], [-6.26, 0.72, 13.51], [-6.26, 0.72, 16.75], [-7.51, 1.44, 16.75], [-7.5, 1.45, 20.02], [-6.25, 0.73, 20.01], [-6.28, 0.68, 23.26], [-7.5, 1.4, 22.95], [-8.74, 3.61, 6.82], [-7.49, 2.89, 6.82], [-7.52, 2.88, 10.14], [-8.77, 3.6, 10.14], [-8.76, 3.61, 13.51], [-7.51, 2.89, 13.51], [-7.51, 2.89, 16.75], [-8.76, 3.61, 16.75], [-8.75, 3.62, 20.02], [-7.5, 2.9, 20.01], [-7.5, 2.82, 23.06], [-8.74, 3.57, 23.21], [-4.99, 1.44, 6.82], [-3.74, 0.72, 6.82], [-3.76, 0.71, 10.14], [-5.01, 1.44, 10.14], [-5.0, 1.44, 13.51], [-3.75, 0.72, 13.51], [-3.75, 0.72, 16.75], [-5.0, 1.44, 16.75], [-5.0, 1.45, 20.04], [-3.75, 0.73, 20.06], [-3.74, 0.69, 23.71], [-5.03, 1.41, 23.45], [-6.24, 3.61, 6.82], [-4.99, 2.89, 6.82], [-5.01, 2.88, 10.14], [-6.27, 3.6, 10.14], [-6.26, 3.61, 13.51], [-5.0, 2.89, 13.51], [-5.0, 2.89, 16.75], [-6.26, 3.61, 16.75], [-6.25, 3.62, 20.02], [-5.0, 2.89, 20.04], [-5.01, 2.85, 23.38], [-6.26, 3.57, 23.2], [-2.49, 1.44, 6.82], [-1.23, 0.72, 6.82], [-1.26, 0.71, 10.14], [-2.51, 1.44, 10.14], [-2.5, 1.44, 13.51], [-1.25, 0.72, 13.51], [-1.25, 0.72, 16.75], [-2.5, 1.44, 16.75], [-2.5, 1.45, 20.06], [-1.25, 0.73, 20.06], [-1.24, 0.65, 23.2], [-2.47, 1.4, 23.37], [-3.74, 3.61, 6.82], [-2.49, 2.89, 6.82], [-2.51, 2.88, 10.14], [-3.76, 3.6, 10.14], [-3.75, 3.61, 13.51], [-2.5, 2.89, 13.51], [-2.5, 2.89, 16.75], [-3.75, 3.61, 16.75], [-3.75, 3.62, 20.05], [-2.5, 2.89, 20.05], [-2.48, 2.84, 23.3], [-3.74, 3.56, 23.5], [-12.49, 1.44, 6.82], [-11.24, 0.72, 6.82], [-11.27, 0.71, 10.14], [-0.01, 1.44, 10.14], [0.0, 1.44, 13.51], [-11.26, 0.72, 13.51], [-11.26, 0.72, 16.75], [0.0, 1.44, 16.75], [-12.51, 1.45, 20.06], [-11.26, 0.73, 20.05], [-11.25, 0.69, 23.71], [-0.01, 1.4, 23.36], [-1.23, 3.61, 6.82], [-12.49, 2.89, 6.82], [-0.01, 2.88, 10.14], [-1.26, 3.6, 10.14], [-1.25, 3.61, 13.51], [0.0, 2.89, 13.51], [0.0, 2.89, 16.75], [-1.25, 3.61, 16.75], [-1.25, 3.62, 20.07], [-12.51, 2.9, 20.05], [-0.01, 2.84, 23.29], [-1.24, 3.56, 23.07], [-7.51, 1.5, 36.13], [-9.6, 1.47, 36.27], [-7.52, 3.63, 36.25], [-7.52, 3.59, 34.25], [-9.6, 1.48, 34.23], [-9.6, 3.65, 34.09], [-7.52, 1.5, 31.99], [-9.6, 1.46, 32.06], [-7.52, 3.66, 32.06], [-7.52, 3.66, 29.96], [-9.61, 1.48, 29.97], [-9.6, 3.65, 29.93], [-7.52, 1.45, 27.83], [-9.61, 1.51, 27.89], [-7.51, 3.62, 27.85], [-7.51, 3.79, 25.8], [-9.7, 1.41, 25.77], [-9.59, 3.58, 25.89], [-3.34, 1.5, 36.13], [-5.43, 1.47, 36.27], [-3.35, 3.63, 36.25], [-3.34, 3.59, 34.25], [-5.43, 1.48, 34.23], [-5.43, 3.65, 34.09], [-3.35, 1.5, 31.99], [-5.43, 1.46, 32.06], [-3.35, 3.66, 32.06], [-3.35, 3.65, 29.97], [-5.43, 1.48, 29.97], [-5.43, 3.65, 29.93], [-3.33, 1.45, 27.86], [-5.43, 1.51, 27.89], [-3.31, 3.62, 27.89], [-3.34, 3.7, 25.85], [-5.32, 1.42, 25.77], [-5.44, 3.58, 25.9], [-11.68, 1.5, 36.13], [-1.26, 1.47, 36.27], [-11.69, 3.63, 36.25], [-11.69, 3.59, 34.25], [-1.26, 1.48, 34.23], [-1.26, 3.65, 34.09], [-11.69, 1.5, 31.99], [-1.26, 1.46, 32.06], [-11.69, 3.66, 32.06], [-11.69, 3.65, 29.97], [-1.26, 1.48, 29.98], [-1.26, 3.65, 29.94], [-11.71, 1.46, 27.85], [-1.26, 1.49, 27.84], [-11.73, 3.62, 27.89], [-11.69, 3.71, 25.85], [-1.29, 1.48, 25.63], [-1.25, 3.68, 25.82]], "largest_force_eV_per_A": 0.19}, "notes_on_the_results": {"known_limit": "Against measurements of liquid metals on crystals with a gap, this method's works of separation did worse than predicting no change. They are those of ideal, clean faces, and can be many times the measured ones, above all on diamond, SiC and nitrides. "}, "run_times": ["structure search with the learned potential PET-MAD and D3 (174 atoms): 776 s on 16 vCPUs (AMD EPYC).", "r²SCAN+rVV10 potentials and edges of a bulk crystal in our DFT code (4 atoms): 3 s on 16 vCPUs (AMD EPYC).", "HSE06 band edges of a bulk crystal in our DFT code (4 atoms): 4 s on 16 vCPUs (AMD EPYC).", "r²SCAN+rVV10 relaxation of a slab in our DFT code, 5 runs (54 to 174 atoms): 54 to 972 s each on 16 vCPUs (AMD EPYC, Intel Xeon).", "r²SCAN+rVV10 single point of a slab in our DFT code, 5 runs (54 to 174 atoms): 46 to 314 s each on 16 vCPUs (AMD EPYC)."]}